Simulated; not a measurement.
{"formula": "Zr2Ta3Ir", "space_group": "P6_3/mmc", "property": "plasma frequency and Fermi velocity", "method": {"name": "r²SCAN", "program": "The DFT code and BoltzTraP2 26.3.1", "known_error": "In our tests on 28 metals, its plasma frequencies missed the measured ones by 13% in the median and were mostly too high, most of all in the magnets Fe and FeSn, at 1.7 and 2.6 times the measured."}, "notes": ["BoltzTraP2 interpolated the bands from 1188 irreducible k-points. The sums over the Fermi surface are at 300 K, without spin–orbit coupling. The plasma frequency is Drude's, unscreened. All electrons are taken to have one mean free path λ, which isn't calculated. Correlations that make electrons heavier are left out."], "structure": {"cell": {"a": 5.564, "c": 8.651}, "sites": [["Zr", "4f", "1/3", "2/3", 0.0587], ["Ta", "6h", 0.8315, 0.663, 0.25], ["Ir", "2a", 0, 0, 0]], "relaxed_in": "r²SCAN", "starting_structure": "a guess, made by putting other elements into another crystal's structure, and relaxing or resizing it with learned potentials"}, "values": {"plasma_frequency_eV": 3.27, "rms_fermi_velocity_1e5_m_per_s": 3.61, "resistivity_times_mean_free_path_1e-16_ohm_m2": 18.1, "lowest_plasma_frequency_eV": 3.16, "highest_plasma_frequency_eV": 3.48, "resistivity_times_mean_free_path_along_best_axis_1e-16_ohm_m2": 15.8, "resistivity_times_mean_free_path_along_worst_axis_1e-16_ohm_m2": 19.4}, "ground_state": {"method": "r²SCAN", "program": "dft", "energy_above_hull_meV_per_atom": 0, "magnetic_order": "none"}, "notes_on_the_results": {"notes": ["The plasma frequency is 3.16 eV in the ab plane and 3.48 along c, with a root mean square of 3.27. On their own k-mesh, these sums have 0.61 states per eV and atom at the Fermi level.", "The resistivity times λ is 19.4 × 10⁻¹⁶ Ω m² in the ab plane and 15.8 along c, with a harmonic mean of 18.1."]}, "run_times": {"this_property": ["r²SCAN single point with band energies (12 atoms, 245 k-points, bands at 48 k-points): 20 s on 4 vCPUs (AMD EPYC).", "r²SCAN single point with band energies, 8 runs (12 atoms, 245 k-points): from 10 s (bands at 95 k-points) to 36 s (bands at 1,188 k-points) on 16 vCPUs (AMD EPYC), summing to 2.9 min.", "BoltzTraP2, band interpolation and Boltzmann transport, 5 runs (12 atoms, 8 bands): from 3 s (48 irreducible k-points) to 14 s (1,188 irreducible k-points) on 4 vCPUs (AMD EPYC), summing to 30 s.", "Together these used 50 vCPU-minutes."]}}